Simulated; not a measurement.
{"material": "Pnnm RuAs₂(010) on Pnma BaCl₂(001)", "family": "junctions of semiconductors and insulators", "design": {"substrate": "BaCl2", "film": "RuAs2", "fit": 1}, "method": "One abrupt interface between two stoichiometric slabs in vacuum, at 0 K, with the film strained to the substrate. Indices are on the axes of each space group's standard setting. Each crystal was relaxed beforehand in r²SCAN+rVV10 in VASP. The learned potential PET-MAD ranked its faces and endings, and with D3 chose the arrangement, and but for magnetic metals and some other magnets set the film's thinning and inner displacements and each slab's far face, which DFT holds as they are. r²SCAN+rVV10 in our DFT code (PAW, 480 eV, dipole correction) relaxed up to 6 Å on each side of the interface, and the same atoms of each slab alone, for up to three pairs of endings. The values are those of the pair with the highest work of separation less the cost of its two cuts, which is the potential's less what the bare slabs gain in DFT. Band edges are those of the unstrained bulk crystals in HSE06, plus any spin–orbit shift from r²SCAN in VASP, lined up by the atoms' potentials in each slab's middle, and followed to the interface along any field there.", "check_against_measurements": {"summary": "The valence offsets were compared with published measurements on 103 pairs, whatever face was measured, and the conduction offsets on 40, many of them derived from measured gaps. They were 0.91 and 0.93 eV off (root mean square). Half of the valence offsets were within 0.38 eV, but 19 missed by over 1 eV, and the worst by 3.9 eV. Sorted afterwards, those with a face that is said to be made neutral by a partly filled plane, or with a warning of a field, did no better than predicting no change, and those with a gap of over 6 eV were about 1.2 eV off. The work and the dipole are unchecked. About a fifth of the library was added after this comparison: most of its magnets, ordered alloys and semimetals, every crystal of over 24 atoms, and those with Pr, Nd or a noble gas.", "properties": {"valence offset": {"bar": "missed, with a mean error in a change of 0.92 eV, against a bar of 0.35 and 1.76 for predicting no change", "least_change_taken_as_resolved": "0.95 eV"}, "conduction offset": {"bar": "missed, with a mean error in a change of 0.70 eV, against a bar of 0.35 and 1.42 for predicting no change", "least_change_taken_as_resolved": "0.95 eV"}}}, "warnings": ["Nothing tests how far the two crystals would react in time, or whether this interface could be grown. Other faces, endings or oxygen contents can give very different values."], "caution": "Some of these results are doubtful; see the notes after them.", "substrate": {"formula": "BaCl2", "space_group": "Pnma", "lattice_lengths_A": [7.823, 4.708, 9.422], "face": "(001)", "cells_in_the_ending": 1, "outer_planes_before_relaxing": "Cl, Ba at 0.5 Å, Cl at 1.0 Å, Cl at 2.3 Å", "on_the_relaxed_bare_face": "each element's outermost atom lies at a depth of 0.0 Å for Cl and 0.7 Å for Ba", "hse06_gap_eV": 6.25, "r2scan_rvv10_gap_without_spin_orbit_coupling_eV": 5.46, "spin_orbit_coupling_included": true, "bare_ionisation_energy_eV": 7.24, "bare_electron_affinity_eV": 0.99}, "film": {"formula": "RuAs2", "space_group": "Pnnm", "lattice_lengths_A": [5.427, 6.193, 2.992], "face": "(010)", "cells_in_the_ending": 1, "outer_planes_before_relaxing": "As, Ru at 0.8 Å, As at 1.7 Å", "on_the_relaxed_bare_face": "each element's outermost atom lies at a depth of 0.0 Å for As and 1.0 Å for Ru", "note": "The lattice lengths are the unstrained crystal's, and the bare levels the strained film's.", "hse06_gap_eV": 1.0, "r2scan_rvv10_gap_without_spin_orbit_coupling_eV": 0.62, "spin_orbit_coupling_included": true, "bare_ionisation_energy_eV": 5.88, "bare_electron_affinity_eV": 4.88}, "fit": "7 cells of RuAs₂(010) on 3 of BaCl₂(001), with [10-2] along [100], in 110.5 Å² and 240 atoms; the film is strained by +1.5% and −4.2% in the plane and +1.0% along its normal", "values": {"valence_offset_eV": 2.09, "conduction_offset_eV": -3.16, "work_of_separation_J_per_m2": 0.37, "shortest_distance_across_A": 2.63, "interface_dipole_eV": 0.73, "alignment": "straddling (type I), with the lower conduction edge in RuAs₂ and the higher valence edge in RuAs₂"}, "standard_errors": {}, "definitions": {"valence_offset_eV": "The film's valence edge less the substrate's.", "conduction_offset_eV": "The film's conduction edge less the substrate's.", "work_of_separation_J_per_m2": "The energy to part the interface into two relaxed slabs, with the film still strained.", "shortest_distance_across_A": "The shortest distance between an atom of the substrate and one of the film.", "interface_dipole_eV": "How far joining raises the film's levels against the substrate's, from where a common vacuum level puts them."}, "search": ["the learned potential PET-MAD, with D3's dispersion, relaxed 32 placings, and has a work of separation of 0.41 J/m² for this one", "BaCl₂ ends, before relaxing and in one cell of its face, in Cl, Ba at 0.5 Å, Cl at 1.0 Å, Cl at 2.3 Å", "RuAs₂ ends, before relaxing and in one cell of its face, in As, Ru at 0.8 Å, As at 1.7 Å"], "other_endings": [], "bonding": "shortest distance across 2.63 Å (Ru–Cl, the film's atom first); contacts within 1.17 times their covalent radii and 0.7 Å of both atoms' shortest: Ru–Cl 0.9 per nm² at 2.63 Å, As–Ba 3.6 per nm² at 3.36–3.56 Å, Ru–Ba 0.9 per nm² at 4.09 Å", "structure": {"cell_A": [[0.0, 7.823, 0.0], [-14.123, 0.0, 0.0], [0.0, 0.0, 57.6]], "symbols": "Cl Ba Cl Cl Ba Cl Cl Ba Cl Cl Ba Cl Cl Ba Cl Cl Ba Cl Cl Ba Cl Cl Ba Cl Cl Ba Cl Cl Ba Cl Cl Ba Cl Cl Ba Cl Cl Ba Cl Cl Ba Cl Cl Ba Cl Cl Ba Cl Cl Ba Cl Cl Ba Cl Cl Ba Cl Cl Ba Cl Cl Ba Cl Cl Ba Cl Cl Ba Cl Cl Ba Cl As Ru As As Ru As As Ru As As Ru As As Ru As As Ru As As Ru As As Ru As As Ru As As Ru As As Ru As As Ru As As Ru As As Ru As As Ru As As Ru As As Ru As As Ru As As Ru As As Ru As As Ru As As Ru As As Ru As As Ru As As Ru As As Ru As As Ru As As Ru As As Ru As As Ru As As Ru As As Ru As As Ru As As Ru As As Ru As As Ru As As Ru As As Ru As As Ru As As Ru As As Ru As As Ru As As Ru As As Ru As As Ru As As Ru As As Ru As As Ru As As Ru As As Ru As As Ru As As Ru As As Ru As As Ru As As Ru As As Ru As", "substrate_atoms": 72, "positions_from_the_learned_potential_A": [[-5.89, 7.71, 7.17], [-8.24, 5.92, 7.85], [-8.25, 2.83, 7.91], [-5.89, 4.97, 9.48], [-5.9, 1.92, 9.76], [-8.24, 7.59, 10.42], [-8.24, 3.67, 11.86], [-5.88, 5.86, 12.37], [-5.88, 1.12, 12.84], [-8.24, 6.7, 14.14], [-8.24, 1.96, 14.61], [-5.88, 4.14, 15.11], [-5.88, 0.23, 16.59], [-8.24, 5.88, 17.08], [-8.24, 2.79, 17.55], [-5.88, 5.04, 18.85], [-5.88, 1.95, 19.32], [-8.23, 7.57, 19.86], [-8.25, 3.73, 21.49], [-5.87, 5.92, 21.89], [-5.95, 1.18, 22.35], [-8.22, 6.64, 23.84], [-8.26, 1.97, 24.14], [-5.35, 4.23, 25.15], [-1.18, 7.71, 7.17], [-3.54, 5.92, 7.85], [-3.54, 2.83, 7.91], [-1.18, 4.97, 9.48], [-1.19, 1.92, 9.76], [-3.54, 7.59, 10.42], [-3.53, 3.67, 11.86], [-1.18, 5.86, 12.37], [-1.18, 1.12, 12.84], [-3.53, 6.7, 14.14], [-3.53, 1.96, 14.61], [-1.18, 4.14, 15.11], [-1.18, 0.23, 16.59], [-3.53, 5.88, 17.08], [-3.53, 2.79, 17.55], [-1.18, 5.04, 18.85], [-1.18, 1.95, 19.32], [-3.6, 7.59, 19.78], [-3.66, 3.63, 21.28], [-1.17, 5.81, 21.77], [-1.29, 0.98, 22.14], [-3.48, 6.72, 23.55], [-3.53, 1.97, 24.02], [-1.16, 3.81, 23.94], [-10.6, 7.71, 7.17], [-12.95, 5.92, 7.85], [-12.95, 2.83, 7.91], [-10.6, 4.97, 9.48], [-10.61, 1.92, 9.76], [-12.95, 7.59, 10.42], [-12.94, 3.67, 11.86], [-10.59, 5.86, 12.37], [-10.59, 1.12, 12.84], [-12.95, 6.7, 14.14], [-12.95, 1.96, 14.61], [-10.59, 4.14, 15.11], [-10.59, 0.23, 16.59], [-12.95, 5.88, 17.08], [-12.95, 2.79, 17.55], [-10.59, 5.04, 18.85], [-10.59, 1.95, 19.32], [-12.89, 7.58, 19.85], [-12.81, 3.58, 21.2], [-10.56, 5.9, 21.84], [-10.49, 1.1, 22.3], [-12.91, 6.5, 23.66], [-13.05, 1.75, 23.78], [-10.97, 3.3, 25.31], [-9.09, 1.04, 50.43], [-8.81, 3.31, 49.44], [-6.45, 3.34, 48.7], [-9.46, 2.8, 47.26], [-5.74, 3.9, 46.41], [-8.05, 3.89, 45.57], [-9.07, 1.1, 44.15], [-8.76, 3.35, 43.3], [-6.43, 3.37, 42.45], [-9.46, 2.81, 41.02], [-5.74, 3.91, 40.17], [-8.06, 3.89, 39.33], [-9.07, 1.1, 37.89], [-8.76, 3.35, 37.05], [-6.43, 3.37, 36.2], [-9.46, 2.81, 34.77], [-5.74, 3.91, 33.92], [-8.06, 3.89, 33.07], [-9.05, 1.11, 31.67], [-8.77, 3.34, 30.81], [-6.44, 3.35, 29.92], [-9.47, 2.79, 28.55], [-5.79, 3.86, 27.7], [-8.12, 3.87, 26.86], [-7.07, 6.63, 50.43], [-6.8, 1.07, 49.44], [-4.43, 1.11, 48.7], [-7.45, 0.56, 47.26], [-3.72, 1.67, 46.41], [-6.03, 1.66, 45.57], [-7.06, 6.68, 44.15], [-6.75, 1.12, 43.3], [-4.41, 1.13, 42.45], [-7.44, 0.57, 41.02], [-3.72, 1.67, 40.17], [-6.04, 1.65, 39.33], [-7.06, 6.68, 37.89], [-6.75, 1.12, 37.05], [-4.41, 1.13, 36.2], [-7.44, 0.57, 34.77], [-3.72, 1.67, 33.92], [-6.04, 1.65, 33.07], [-7.05, 6.68, 31.65], [-6.75, 1.1, 30.82], [-4.42, 1.12, 29.98], [-7.46, 0.54, 28.55], [-3.76, 1.61, 27.8], [-6.05, 1.53, 26.84], [-11.1, 3.28, 50.43], [-10.83, 5.54, 49.44], [-8.46, 5.58, 48.7], [-11.48, 5.03, 47.26], [-7.76, 6.14, 46.41], [-10.07, 6.13, 45.57], [-11.09, 3.33, 44.15], [-10.78, 5.59, 43.3], [-8.45, 5.6, 42.45], [-11.48, 5.04, 41.02], [-7.76, 6.14, 40.17], [-10.08, 6.12, 39.33], [-11.09, 3.33, 37.89], [-10.78, 5.59, 37.05], [-8.45, 5.6, 36.2], [-11.48, 5.04, 34.77], [-7.76, 6.14, 33.92], [-10.08, 6.12, 33.07], [-11.09, 3.33, 31.64], [-10.79, 5.57, 30.81], [-8.46, 5.59, 29.96], [-11.5, 5.05, 28.5], [-7.82, 6.11, 27.77], [-10.11, 6.15, 26.78], [-1.02, 7.75, 50.43], [-0.74, 2.19, 49.44], [-12.5, 2.22, 48.7], [-1.39, 1.68, 47.26], [-11.79, 2.78, 46.41], [-14.1, 2.77, 45.57], [-1.0, 7.8, 44.15], [-0.69, 2.23, 43.3], [-12.48, 2.25, 42.45], [-1.39, 1.69, 41.02], [-11.79, 2.79, 40.17], [-14.12, 2.77, 39.33], [-1.0, 7.8, 37.89], [-0.69, 2.23, 37.05], [-12.48, 2.25, 36.2], [-1.39, 1.69, 34.77], [-11.79, 2.79, 33.92], [-14.12, 2.77, 33.07], [-0.99, 7.81, 31.66], [-0.7, 2.22, 30.82], [-12.5, 2.24, 29.93], [-1.42, 1.66, 28.56], [-11.81, 2.77, 27.71], [-0.03, 2.73, 26.88], [-13.12, 5.51, 50.43], [-12.85, 7.78, 49.44], [-10.48, 7.81, 48.7], [-13.5, 7.27, 47.26], [-9.78, 0.55, 46.41], [-12.09, 0.54, 45.57], [-13.11, 5.57, 44.15], [-12.8, 7.82, 43.3], [-10.47, 0.01, 42.45], [-13.49, 7.28, 41.02], [-9.77, 0.56, 40.17], [-12.1, 0.53, 39.33], [-13.11, 5.57, 37.89], [-12.8, 7.82, 37.05], [-10.47, 0.01, 36.2], [-13.49, 7.28, 34.77], [-9.77, 0.56, 33.92], [-12.1, 0.53, 33.07], [-13.1, 5.57, 31.65], [-12.8, 7.82, 30.81], [-10.47, 0.01, 29.99], [-13.51, 7.26, 28.54], [-9.8, 0.51, 27.82], [-12.07, 0.46, 26.84], [-3.03, 2.16, 50.43], [-2.76, 4.43, 49.44], [-0.39, 4.46, 48.7], [-3.41, 3.92, 47.26], [-13.81, 5.02, 46.41], [-2.0, 5.01, 45.57], [-3.02, 2.21, 44.15], [-2.71, 4.47, 43.3], [-0.38, 4.48, 42.45], [-3.41, 3.93, 41.02], [-13.81, 5.03, 40.17], [-2.01, 5.0, 39.33], [-3.02, 2.21, 37.89], [-2.71, 4.47, 37.05], [-0.38, 4.48, 36.2], [-3.41, 3.93, 34.77], [-13.81, 5.03, 33.92], [-2.01, 5.0, 33.07], [-3.01, 2.22, 31.66], [-2.72, 4.46, 30.81], [-0.39, 4.47, 29.96], [-3.43, 3.89, 28.52], [-13.88, 5.0, 27.77], [-2.04, 4.98, 26.83], [-5.05, 4.4, 50.43], [-4.78, 6.66, 49.44], [-2.41, 6.69, 48.7], [-5.43, 6.15, 47.26], [-1.71, 7.25, 46.41], [-4.01, 7.24, 45.57], [-5.04, 4.45, 44.15], [-4.73, 6.7, 43.3], [-2.4, 6.72, 42.45], [-5.42, 6.16, 41.02], [-1.7, 7.26, 40.17], [-4.03, 7.24, 39.33], [-5.04, 4.45, 37.89], [-4.73, 6.7, 37.05], [-2.4, 6.72, 36.2], [-5.42, 6.16, 34.77], [-1.7, 7.26, 33.92], [-4.03, 7.24, 33.07], [-5.05, 4.44, 31.64], [-4.74, 6.68, 30.8], [-2.41, 6.71, 29.97], [-5.46, 6.12, 28.51], [-1.74, 7.23, 27.78], [-4.02, 7.21, 26.83]], "relaxed_positions_A": [[-5.89, 7.71, 7.17], [-8.24, 5.92, 7.85], [-8.25, 2.83, 7.91], [-5.89, 4.97, 9.48], [-5.9, 1.92, 9.76], [-8.24, 7.59, 10.42], [-8.24, 3.67, 11.86], [-5.88, 5.86, 12.37], [-5.88, 1.12, 12.84], [-8.24, 6.7, 14.14], [-8.24, 1.96, 14.61], [-5.88, 4.14, 15.11], [-5.88, 0.23, 16.59], [-8.24, 5.88, 17.08], [-8.24, 2.79, 17.55], [-5.88, 5.04, 18.85], [-5.88, 1.95, 19.32], [-8.26, 7.58, 19.84], [-8.25, 3.73, 21.41], [-5.86, 5.84, 21.93], [-5.95, 1.08, 22.28], [-8.24, 6.66, 23.86], [-8.17, 2.04, 24.09], [-5.65, 4.02, 24.62], [-1.18, 7.71, 7.17], [-3.54, 5.92, 7.85], [-3.54, 2.83, 7.91], [-1.18, 4.97, 9.48], [-1.19, 1.92, 9.76], [-3.54, 7.59, 10.42], [-3.53, 3.67, 11.86], [-1.18, 5.86, 12.37], [-1.18, 1.12, 12.84], [-3.53, 6.7, 14.14], [-3.53, 1.96, 14.61], [-1.18, 4.14, 15.11], [-1.18, 0.23, 16.59], [-3.53, 5.88, 17.08], [-3.53, 2.79, 17.55], [-1.18, 5.04, 18.85], [-1.18, 1.95, 19.32], [-3.58, 7.6, 19.77], [-3.6, 3.59, 21.2], [-1.12, 5.78, 21.77], [-1.23, 0.94, 22.13], [-3.44, 6.67, 23.56], [-3.54, 1.93, 23.87], [-1.15, 3.76, 23.96], [-10.6, 7.71, 7.17], [-12.95, 5.92, 7.85], [-12.95, 2.83, 7.91], [-10.6, 4.97, 9.48], [-10.61, 1.92, 9.76], [-12.95, 7.59, 10.42], [-12.94, 3.67, 11.86], [-10.59, 5.86, 12.37], [-10.59, 1.12, 12.84], [-12.95, 6.7, 14.14], [-12.95, 1.96, 14.61], [-10.59, 4.14, 15.11], [-10.59, 0.23, 16.59], [-12.95, 5.88, 17.08], [-12.95, 2.79, 17.55], [-10.59, 5.04, 18.85], [-10.59, 1.95, 19.32], [-12.88, 7.58, 19.85], [-12.81, 3.59, 21.2], [-10.52, 5.95, 21.79], [-10.47, 1.14, 22.31], [-12.87, 6.47, 23.65], [-13.02, 1.74, 23.8], [-10.94, 3.2, 25.43], [-9.1, 1.02, 50.55], [-8.83, 3.28, 49.56], [-6.46, 3.32, 48.82], [-9.48, 2.77, 47.38], [-5.76, 3.88, 46.53], [-8.07, 3.87, 45.69], [-9.09, 1.07, 44.27], [-8.78, 3.33, 43.42], [-6.45, 3.34, 42.58], [-9.48, 2.78, 41.14], [-5.76, 3.89, 40.29], [-8.08, 3.86, 39.45], [-9.09, 1.07, 38.01], [-8.78, 3.33, 37.17], [-6.45, 3.34, 36.32], [-9.48, 2.78, 34.89], [-5.76, 3.89, 34.04], [-8.08, 3.86, 33.19], [-9.07, 1.08, 31.77], [-8.78, 3.33, 30.92], [-6.46, 3.35, 30.06], [-9.48, 2.79, 28.63], [-5.8, 3.85, 27.88], [-8.08, 3.82, 26.93], [-7.09, 6.61, 50.55], [-6.81, 1.05, 49.56], [-4.45, 1.08, 48.82], [-7.47, 0.54, 47.38], [-3.74, 1.64, 46.53], [-6.05, 1.63, 45.69], [-7.07, 6.66, 44.27], [-6.76, 1.09, 43.42], [-4.43, 1.11, 42.58], [-7.46, 0.55, 41.14], [-3.74, 1.65, 40.29], [-6.06, 1.63, 39.45], [-7.07, 6.66, 38.01], [-6.76, 1.09, 37.17], [-4.43, 1.11, 36.32], [-7.46, 0.55, 34.89], [-3.74, 1.65, 34.04], [-6.06, 1.63, 33.19], [-7.06, 6.66, 31.76], [-6.76, 1.09, 30.92], [-4.44, 1.12, 30.1], [-7.48, 0.53, 28.65], [-3.78, 1.63, 27.94], [-6.08, 1.57, 26.93], [-11.12, 3.25, 50.55], [-10.85, 5.52, 49.56], [-8.48, 5.55, 48.82], [-11.5, 5.01, 47.38], [-7.78, 6.11, 46.53], [-10.09, 6.1, 45.69], [-11.11, 3.31, 44.27], [-10.8, 5.56, 43.42], [-8.47, 5.58, 42.58], [-11.49, 5.02, 41.14], [-7.77, 6.12, 40.29], [-10.1, 6.1, 39.45], [-11.11, 3.31, 38.01], [-10.8, 5.56, 37.17], [-8.47, 5.58, 36.32], [-11.49, 5.02, 34.89], [-7.77, 6.12, 34.04], [-10.1, 6.1, 33.19], [-11.1, 3.31, 31.75], [-10.81, 5.56, 30.91], [-8.49, 5.58, 30.07], [-11.51, 5.03, 28.58], [-7.86, 6.08, 27.89], [-10.13, 6.13, 26.84], [-1.03, 7.72, 50.55], [-0.76, 2.17, 49.56], [-12.52, 2.2, 48.82], [-1.41, 1.66, 47.38], [-11.81, 2.76, 46.53], [-14.12, 2.75, 45.69], [-1.02, 7.78, 44.27], [-0.71, 2.21, 43.42], [-12.5, 2.23, 42.58], [-1.41, 1.67, 41.14], [-11.81, 2.77, 40.29], [-14.13, 2.75, 39.45], [-1.02, 7.78, 38.01], [-0.71, 2.21, 37.17], [-12.5, 2.23, 36.32], [-1.41, 1.67, 34.89], [-11.81, 2.77, 34.04], [-14.13, 2.75, 33.19], [-1.0, 7.78, 31.77], [-0.71, 2.21, 30.93], [-12.51, 2.23, 30.05], [-1.42, 1.65, 28.66], [-11.83, 2.74, 27.87], [-0.03, 2.67, 26.94], [-13.14, 5.49, 50.55], [-12.87, 7.76, 49.56], [-10.5, 7.79, 48.82], [-13.52, 7.24, 47.38], [-9.79, 0.52, 46.53], [-12.1, 0.51, 45.69], [-13.13, 5.54, 44.27], [-12.82, 7.8, 43.42], [-10.49, -0.01, 42.58], [-13.51, 7.25, 41.14], [-9.79, 0.53, 40.29], [-12.12, 0.51, 39.45], [-13.13, 5.54, 38.01], [-12.82, 7.8, 37.17], [-10.49, -0.01, 36.32], [-13.51, 7.25, 34.89], [-9.79, 0.53, 34.04], [-12.12, 0.51, 33.19], [-13.11, 5.54, 31.75], [-12.82, 7.8, 30.92], [-10.5, -0.0, 30.1], [-13.54, 7.23, 28.64], [-9.85, 0.5, 27.94], [-12.13, 0.45, 26.93], [-3.05, 2.14, 50.55], [-2.78, 4.4, 49.56], [-0.41, 4.44, 48.82], [-3.43, 3.89, 47.38], [-13.83, 4.99, 46.53], [-2.02, 4.99, 45.69], [-3.04, 2.19, 44.27], [-2.73, 4.44, 43.42], [-0.4, 4.46, 42.58], [-3.42, 3.9, 41.14], [-13.83, 5.0, 40.29], [-2.03, 4.98, 39.45], [-3.04, 2.19, 38.01], [-2.73, 4.44, 37.17], [-0.4, 4.46, 36.32], [-3.42, 3.9, 34.89], [-13.83, 5.0, 34.04], [-2.03, 4.98, 33.19], [-3.01, 2.2, 31.77], [-2.73, 4.44, 30.93], [-0.41, 4.46, 30.07], [-3.42, 3.92, 28.62], [-13.91, 4.95, 27.89], [-2.07, 4.97, 26.87], [-5.07, 4.37, 50.55], [-4.8, 6.64, 49.56], [-2.43, 6.67, 48.82], [-5.45, 6.13, 47.38], [-1.72, 7.23, 46.53], [-4.03, 7.22, 45.69], [-5.06, 4.43, 44.27], [-4.75, 6.68, 43.42], [-2.42, 6.7, 42.58], [-5.44, 6.14, 41.14], [-1.72, 7.24, 40.29], [-4.04, 7.22, 39.45], [-5.06, 4.43, 38.01], [-4.75, 6.68, 37.17], [-2.42, 6.7, 36.32], [-5.44, 6.14, 34.89], [-1.72, 7.24, 34.04], [-4.04, 7.22, 33.19], [-5.04, 4.43, 31.76], [-4.76, 6.68, 30.92], [-2.43, 6.7, 30.09], [-5.47, 6.14, 28.61], [-1.81, 7.2, 27.93], [-4.07, 7.23, 26.87]], "largest_force_eV_per_A": 0.045}, "notes_on_the_results": {"warnings": ["The joined cell has rearranged, moving an atom of Cl in BaCl₂ by 1.4 Å, and another search could end elsewhere."]}, "run_times": ["structure search with the learned potential PET-MAD and D3 (240 atoms): 529 s on 16 vCPUs (AMD EPYC).", "r²SCAN+rVV10 potentials and edges of a bulk crystal in our DFT code, 2 runs (6 to 12 atoms): 4 to 9 s each on 16 vCPUs (AMD EPYC).", "HSE06 band edges of a bulk crystal in our DFT code, 2 runs (6 to 12 atoms): 7 to 8 s each on 16 vCPUs (AMD EPYC).", "r²SCAN+rVV10 relaxation of a slab in our DFT code, 3 runs (72 to 240 atoms): 24 to 4,008 s each on 16 vCPUs (AMD EPYC, Intel Xeon).", "r²SCAN+rVV10 single point of a slab in our DFT code (240 atoms): 762 s on 60 vCPUs (Intel Xeon).", "r²SCAN+rVV10 single point of a slab in our DFT code, 2 runs (72 to 168 atoms): 48 to 301 s each on 16 vCPUs (AMD EPYC, Intel Xeon)."]}